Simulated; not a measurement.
{"formula": "GdPoI", "space_group": "Pmmn", "property": "band gap", "method": {"name": "HSE06, without phonons or spin–orbit coupling", "program": "dft", "known_error": "We have no test against measurement on compounds of Po or At, and in our tests on 56 of Tl, Pb or Bi, HSE06 without spin–orbit coupling missed the measured gap by 0.5 eV on average, and was usually too wide."}, "notes": ["Whether the gap is direct is judged in the zone of the magnetic cell, which is twice as large as the crystal's primitive cell and folds its bands.", "HSE06 with spin–orbit coupling isn't set up here for magnets.", "Spin–orbit coupling, which is left out, may change this gap.", "The remaining notes are on the crystal's structure and ground state.", "Nearly all the compounds of Po from which the hull is built are copies of like elements' compounds, so a missing competing phase is likelier than usual.", "r²SCAN+rVV10 can choose the wrong magnetic order, or give one to a crystal that really has none."], "caution": "The crystal's structure or ground state is in some doubt; see the notes after the results.", "values": {"band_gap_eV": 1.65, "gap_type": "indirect", "least_direct_gap_eV": 1.73, "band_gap_with_spin_orbit_eV": null}, "structure": {"origin_choice": 2, "cell": {"a": 4.4, "b": 6.295, "c": 8.687}, "sites": [["Gd", "2a", 0.25, 0.25, 0.1358], ["Po", "2b", 0.25, 0.75, 0.1296], ["I", "2b", 0.25, 0.75, 0.6187]], "relaxed_in": "r²SCAN+rVV10", "starting_structure": "a guess, made by putting other elements into another crystal's structure, with its cell estimated from like compounds, by learned potentials and a fit to DFT's volumes"}, "ground_state": {"method": "r²SCAN+rVV10", "program": "dft", "energy_above_hull_meV_per_atom": 9, "band_gap_eV": 1.36, "band_gap_with_spin_orbit_eV": 0.88, "magnetic_order": "antiferromagnetic"}, "notes_on_the_results": {"notes": ["The remaining notes are on the crystal's structure and ground state.", "The crystal's relaxation moved far from the starting structure."]}, "run_times": {"this_property": ["HSE06 single point with band energies (12 atoms, 3×3×3 k-mesh, bands at 7 k-points, spin-polarised): 2.1 min on 16 vCPUs (Intel Xeon).", "PBEsol+U single point (12 atoms, 8 k-points, spin-polarised): 21 s on 4 vCPUs (Intel Xeon).", "HSE06 single point (12 atoms, 3×3×3 k-mesh, spin-polarised): 66 s on 16 vCPUs (Intel Xeon).", "Together these used 53 vCPU-minutes."]}}